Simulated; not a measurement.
{"formula": "LiPd2S3", "space_group": "R-3m", "property": "effective masses", "method": {"name": "r²SCAN+rVV10 without spin–orbit coupling or phonons, as the bare bands' conductivity masses, averaged over each edge's carriers at 300 K", "program": "The DFT code and BoltzTraP2 26.3.1"}, "notes": ["A carrier's mass is the harmonic mean over directions.", "The distance to the next band is the least at one k-point, among the states within 0.1 eV of the edge.", "Coordinates of k are in the reciprocal axes of the conventional cell."], "caution": "Some of these results are doubtful; see the notes after them.", "values": {"electron_mass_mₑ": 0.34, "electron_masses_by_direction_mₑ": {"in the ab plane": 0.36, "along c": 0.31}, "electron_density_of_states_mass_mₑ": 0.7, "effective_density_of_conduction_states_at_300_K_per_cm3": 1.5e+19, "conduction_bottom_at": "zone-boundary point k = (0, 0.5, 1)", "distance_to_the_next_conduction_band_eV": 0.26, "hole_mass_mₑ": 0.97, "hole_masses_by_direction_mₑ": {"in the ab plane": 1.9, "along c": 0.49}, "hole_density_of_states_mass_mₑ": 2.9, "effective_density_of_valence_states_at_300_K_per_cm3": 1.2e+20, "valence_top_at": "zone-boundary point k = (0, 0.5, 1)", "distance_to_the_next_valence_band_eV": 0.38}, "structure": {"cell": {"a": 6.904, "c": 16.311}, "sites": [["Li", "6c", 0, 0, 0.1795], ["Pd", "3a", 0, 0, 0], ["Pd", "9e", 0.5, 0, 0], ["S", "18h", 0.1641, 0.8359, 0.5901]], "relaxed_in": "r²SCAN+rVV10", "starting_structure": "a guess, made by putting other elements into a structure that a learned potential had relaxed, and scaling its cell"}, "ground_state": {"method": "r²SCAN+rVV10", "program": "dft", "energy_above_hull_meV_per_atom": 122, "magnetic_order": "none"}, "notes_on_the_results": {"notes": ["The gap of these bands, 0.63 eV, is well under HSE06's with spin–orbit coupling, 1.19, so their edges may be other states than the real ones, or have other shapes.", "The remaining notes are on the crystal's structure and ground state.", "At its size, the gap in r²SCAN+rVV10 is typically 20 to 40% too narrow, by our tests, and can be under half the real one."], "on_the_method": {"known_error": "These bands' gap is far from HSE06's, which our tests don't cover, and a light band's mass can then be off by a factor of two or more."}}, "run_times": {"this_property": ["r²SCAN+rVV10 single point with band energies (12 atoms, 5×5×5 k-mesh, bands at 32 k-points): 11 s on 4 vCPUs (Intel Xeon).", "r²SCAN+rVV10 single point with band energies, 5 runs (12 atoms, 5×5×5 k-mesh): from 9 s (bands at 182 k-points) to 20 s (bands at 264 k-points) on 16 vCPUs (Intel Xeon), summing to 70 s.", "BoltzTraP2, band interpolation and Boltzmann transport (12 atoms, 6 bands, 631 irreducible k-points): 17 s on 4 vCPUs (AMD EPYC).", "Together these used 21 vCPU-minutes."]}}